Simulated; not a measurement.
{"formula": "Ra2SrF6", "space_group": "Immm", "property": "orbital make-up of the electronic states", "method": {"name": "r²SCAN, with Löwdin's projections of the states", "program": "our DFT code", "known_error": "In our tests on 61 crystals, our DFT code and VASP agreed within 0.05 eV on a centre and 1 point on a share nine times in ten, but another choice of orbitals often changes a share by 10 to 60% of itself, and typically moves a centre by 0.1 eV, or by 0.3 for an early metal's d and 0.7 for a metal's p."}, "notes": ["Our DFT code projects the states on free atoms' orbitals, made orthogonal by Löwdin's method, and our own script averages over energy, so counts and shares are approximate.", "A shell's centre is the mean energy of the middle 80% of its filled states, over all its element's atoms, and its marks are the means around their 10% and 90% points. Its count includes its share of the bonds, so a formally empty shell has one too.", "What a shell has below the lowest energy that is counted, as in the 2s bands of N, O and F, is left out, so its count can be short.", "Energies are from the valence-band top, and states are counted down to −12 eV. A shell may have gaps between its marks, so its centre is a mean and needn't be a level. Weight in a distant band can pull a mark far out, and the centre too.", "The shares of the highest filled and the lowest empty state are means over any states that are degenerate with them. Those within 0.3 eV can differ, since a flatter band nearby can outweigh that state.", "The empty d shells of Ra and Sr are projected on for the shares, and not for the counts.", "The d shells of Ra and Sr are wide enough to take in part of the neighbours' states, so their weight in the filled states can be too high.", "The values leave out spin–orbit coupling.", "The remaining notes are on the crystal's structure and ground state.", "Nearly all the compounds of Ra from which the hull is built are copies of like elements' compounds, so a missing competing phase is likelier than usual.", "The gap of a halide in r²SCAN is typically 25 to 35% too narrow, by our tests.", "With spin–orbit coupling a gap in r²SCAN is usually too narrow, so it needn't be nearer the real one than the gap without."], "caution": "Some of these results are doubtful; see the notes after them.", "values": {"filled_shells": {"F 2p": {"electrons_per_atom": 5.8, "centre_eV": -0.8, "lower_mark_eV": -1.5, "upper_mark_eV": -0.2}}, "shares_within_0.3_eV_of_the_valence_band_top_percent": {"F 2p": 93, "Ra 6d": 1, "the rest": 6}, "shares_within_0.3_eV_of_the_conduction_band_bottom_percent": {"F 2p": 1, "Ra 6d": 1, "the rest": 97}, "shares_of_the_highest_filled_state_percent": {"F 2p": 93, "the rest": 7}, "shares_of_the_lowest_empty_state_percent": {"Ra 6d": 1, "the rest": 99}}, "structure": {"cell": {"a": 4.375, "b": 6.227, "c": 13.073}, "sites": [["Ra", "4i", 0, 0, 0.3361], ["Sr", "2a", 0, 0, 0], ["F", "4h", 0, 0.2732, 0.5], ["F", "8l", 0, 0.2375, 0.1569]], "relaxed_in": "r²SCAN", "starting_structure": "a guess, made by putting other elements into another crystal's structure, with its cell estimated from like compounds, by learned potentials and a fit to DFT's volumes"}, "ground_state": {"method": "r²SCAN", "program": "our DFT code", "energy_above_hull_meV_per_atom": 23, "magnetic_order": "none"}, "notes_on_the_results": {"notes": ["The rest of the states lies in shells that aren't named, such as most elements' outer s, or in no orbital, as between the atoms. At the conduction-band bottom it is so large that the named shells are a poor description. Most metals' empty p shells aren't projected on, so their neighbours' counts and shares take in part of that weight."]}, "run_times": {"this_property": ["Our DFT code, r²SCAN single point with density of states, 2 runs (9 atoms, 6×6×6 k-mesh, 14×14×14 k-mesh for the density of states): 13 to 49 s each on 16 vCPUs.", "Of these, the runs added for the analysis of the shells (methods run: r²SCAN) used 3.5 vCPU-minutes.", "Of these, the runs added for the analysis of the band edges (methods run: r²SCAN) used 13 vCPU-minutes.", "A calculation may also rest on runs that weren't added for it."]}}